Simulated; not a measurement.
{"material": "Fd-3m SrPd₂(110) on P-62m CaP(10-10)", "family": "metals on semiconductors and insulators", "design": {"substrate": "CaP", "film": "SrPd2", "fit": 1}, "method": "One abrupt interface between two stoichiometric slabs in vacuum, at 0 K, with the film strained to the substrate. Indices are on the axes of each space group's standard setting. Each crystal was relaxed beforehand in r²SCAN+rVV10 in VASP. The learned potential PET-MAD ranked its faces and endings, and with D3 chose the arrangement, and but for magnetic metals and some other magnets set the film's thinning and inner displacements and each slab's far face, which DFT holds as they are. r²SCAN+rVV10 in our DFT code (PAW, 480 eV, dipole correction) relaxed up to 6 Å on each side of the interface, and the same atoms of each slab alone, for up to three pairs of endings. The values are those of the pair with the highest work of separation less the cost of its two cuts, which is the potential's less what the bare slabs gain in DFT. Band edges are those of the unstrained bulk crystals in HSE06, plus any spin–orbit shift from r²SCAN in VASP, lined up by the atoms' potentials in each slab's middle, and followed to the interface along any field there.", "check_against_measurements": {"summary": "The barriers were compared with published measurements on 249 pairs, whatever face was measured and with a pair's two barriers related by its measured gap, and were 0.45 eV off for electrons and 0.53 for holes (root mean square), with the largest misses on wide gaps. Their differences between two substrates under one metal beat predicting none, though for electrons only narrowly without the gaps of over 5 eV, but those between two metals on one substrate didn't: they were 0.44 eV off against 0.38, though 70% of those measured at 0.2 eV or more had the right sign. The works were compared with those of 62 pairs, mostly from liquid drops on ceramics or glass and then raised by 28% (the median by which the solid metals' calculated surface energies exceed their liquids' measured surface tensions), and were 0.76 J/m² too high on average, most of all on nitrides, SiC and diamond, and their differences were worse than predicting none (1.04 against 0.54 J/m²). The dipole is unchecked. Where two metals' barriers were calculated to differ by 0.65 eV or more, the measured difference was typically a third of that, so a ranking of metals is the calculation's, and may not hold in real contacts. The 25 electron barriers that were calculated at 0.6 eV or less, with 1.5 eV or more for holes, were 0.5 eV too low on average. About a fifth of the library was added after this comparison: most of its magnets, ordered alloys and semimetals, every crystal of over 24 atoms, and those with Pr, Nd or a noble gas. Eleven electron barriers with those metals, seven of them Cr's, were then 0.77 eV off, or 0.43 without Cr on BN, which was 2.2 eV too low. Three more were stopped unfinished.", "properties": {"electron barrier": {"bar": "missed, with an error in a change of substrate of 0.63 eV, against a bar of 0.40 and 1.31 for predicting no change", "least_change_taken_as_resolved": "0.65 eV"}, "hole barrier": {"bar": "missed, with an error in a change of substrate of 0.80 eV, against a bar of 0.40 and 1.71 for predicting no change", "least_change_taken_as_resolved": "0.8 eV"}}, "failed": {"a barrier's change between two metals on one substrate": "an error of 0.44 eV, against a bar of 0.40 and 0.38 for predicting no change", "work of separation": "an error in a change of 1.04 J/m², against a bar of 0.45 and 0.54 for predicting no change"}}, "known_limit": "Against measurements of liquid metals on crystals with a gap, this method's works of separation did worse than predicting no change. They are those of ideal, clean faces, and can be many times the measured ones, above all on diamond, SiC and nitrides.", "warnings": ["Nothing tests how far the two crystals would react in time, or whether this interface could be grown. Other faces, endings or oxygen contents can give very different values."], "caution": "Some of these results are doubtful; see the notes after them.", "substrate": {"formula": "CaP", "space_group": "P-62m", "lattice_lengths_A": [7.626, 7.626, 5.704], "face": "(10-10)", "cells_in_the_ending": 1, "outer_planes_before_relaxing": "CaP₂, Ca at 0.3 Å, Ca₂P₂ at 2.4 Å", "on_the_relaxed_bare_face": "each element's outermost atom lies at a depth of 0.0 Å for Ca and 0.0 Å for P", "hse06_gap_eV": 1.03, "r2scan_rvv10_gap_without_spin_orbit_coupling_eV": 0.59, "spin_orbit_coupling_included": false, "bare_ionisation_energy_eV": 3.34, "bare_electron_affinity_eV": 2.32}, "film": {"formula": "SrPd2", "space_group": "Fd-3m", "lattice_lengths_A": [7.834, 7.834, 7.834], "face": "(110)", "cells_in_the_ending": 1, "outer_planes_before_relaxing": "Pd₂, Sr₂Pd₂ at 1.4 Å, Pd₂ at 2.8 Å", "on_the_relaxed_bare_face": "each element's outermost atom lies at a depth of 0.0 Å for Pd and 0.8 Å for Sr", "note": "The lattice lengths are the unstrained crystal's, and the bare levels the strained film's.", "bare_work_function_eV": 3.78}, "fit": "1 cell of SrPd₂(110) on 1 of CaP(10-10), with [1-10] along [0001], in 43.5 Å² and 78 atoms; the film is strained by +3.0% and −2.6% in the plane and +0.4% along its normal", "values": {"electron_barrier_eV": 0.69, "hole_barrier_eV": 0.34, "work_of_separation_J_per_m2": 2.6, "shortest_distance_across_A": 2.49, "interface_dipole_eV": 0.78}, "standard_errors": {}, "definitions": {"electron_barrier_eV": "The substrate's conduction edge less the Fermi level.", "hole_barrier_eV": "The Fermi level less the substrate's valence edge.", "work_of_separation_J_per_m2": "The energy to part the interface into two relaxed slabs, with the film still strained.", "shortest_distance_across_A": "The shortest distance between an atom of the substrate and one of the film.", "interface_dipole_eV": "How far joining raises the film's levels against the substrate's, from where a common vacuum level puts them."}, "search": ["the learned potential PET-MAD, with D3's dispersion, relaxed 32 placings of 3 pairs of endings, and has a work of separation of 2.70 J/m² for this one", "CaP ends, before relaxing and in one cell of its face, in CaP₂, Ca at 0.3 Å, Ca₂P₂ at 2.4 Å", "SrPd₂ ends, before relaxing and in one cell of its face, in Pd₂, Sr₂Pd₂ at 1.4 Å, Pd₂ at 2.8 Å"], "other_endings": ["in the same DFT with SrPd₂ ending in Sr₂Pd₂, Pd₂ at 1.4 Å, Sr₂Pd₂ at 2.8 Å, which ranks 0.40 J/m² behind: electron barrier 0.63 eV, hole barrier 0.39 eV, dipole −0.15 eV and work of separation 2.20 J/m², with a bare work function of 2.80 eV for SrPd₂ and Sr–P nearest across (its joined cell's furthest atom, of Sr, moved 0.21 Å; less sure, for a field in a slab and states deep in a bare slab's gap)", "in the same DFT with SrPd₂ ending in Pd, Sr₂Pd₂ at 1.4 Å, Pd₂ at 2.8 Å (the cut goes through a plane of Pd₂, and leaves it partly filled, with Pd), which ranks 0.49 J/m² behind: electron barrier 0.49 eV, hole barrier 0.54 eV, dipole +0.67 eV and work of separation 2.07 J/m², with a bare work function of 3.48 eV for SrPd₂ and Pd–P nearest across (its joined cell's furthest atom, of Ca, moved 0.23 Å; less sure, for a field in a slab and states deep in a bare slab's gap)"], "bonding": "shortest distance across 2.49 Å (Pd–P, the film's atom first); contacts within 1.17 times their covalent radii and 0.7 Å of both atoms' shortest: Pd–P 9.2 per nm² at 2.49–2.54 Å, Pd–Ca 9.2 per nm² at 3.05–3.12 Å, Sr–P 4.6 per nm² at 3.07 Å, Sr–Ca 4.6 per nm² at 3.20–3.36 Å", "structure": {"cell_A": [[5.704, 0.0, 0.0], [0.0, 7.626, 0.0], [0.0, 0.0, 51.2]], "symbols": "Ca P P Ca Ca Ca P P Ca P P Ca Ca P P Ca Ca Ca P P Ca P P Ca Ca P P Ca Ca Ca P P Ca P P Ca Ca P P Ca Ca Ca P P Ca P P Ca Sr Sr Pd Pd Pd Pd Sr Sr Pd Pd Pd Pd Sr Sr Pd Pd Pd Pd Sr Sr Pd Pd Pd Pd Sr Sr Pd Pd Pd Pd", "substrate_atoms": 48, "positions_from_the_learned_potential_A": [[2.85, 5.47, 6.61], [4.59, 7.57, 6.65], [1.1, 7.57, 6.65], [0.0, 2.43, 6.89], [5.7, 6.14, 8.85], [2.85, 1.05, 8.78], [3.98, 3.79, 8.73], [1.73, 3.79, 8.73], [0.0, 2.62, 10.84], [4.56, 0.0, 10.99], [1.15, 0.0, 10.99], [2.85, 5.18, 11.15], [2.85, 1.36, 13.04], [4.56, 3.81, 13.2], [1.15, 3.81, 13.2], [0.0, 6.45, 13.36], [0.0, 2.35, 15.4], [2.85, 4.9, 15.4], [3.97, 7.63, 15.4], [1.73, 7.63, 15.4], [0.0, 6.45, 17.43], [4.56, 3.81, 17.6], [1.15, 3.81, 17.6], [2.85, 1.36, 17.76], [2.85, 5.18, 19.64], [4.56, 7.63, 19.8], [1.15, 7.63, 19.8], [0.0, 2.64, 19.97], [0.0, 6.16, 22.0], [2.85, 1.09, 22.0], [3.97, 3.81, 22.0], [1.73, 3.81, 22.0], [0.0, 2.64, 24.04], [4.56, 0.0, 24.2], [1.15, 0.0, 24.2], [2.85, 5.18, 24.36], [2.85, 1.37, 26.2], [4.55, 3.8, 26.42], [1.16, 3.8, 26.42], [0.0, 6.42, 26.52], [0.0, 2.38, 28.64], [2.86, 4.92, 28.61], [3.98, 7.6, 28.5], [1.72, 7.61, 28.5], [0.0, 6.62, 30.65], [4.51, 3.87, 30.89], [1.2, 3.86, 30.88], [2.86, 1.17, 30.79], [2.87, 2.61, 44.57], [0.02, 5.02, 44.59], [1.44, 7.62, 44.22], [4.3, 7.62, 44.22], [0.02, 2.02, 43.18], [2.87, 5.59, 43.19], [0.02, 6.69, 41.64], [2.87, 0.92, 41.63], [4.3, 3.81, 41.75], [1.44, 3.81, 41.75], [2.87, 5.68, 40.32], [0.02, 1.93, 40.32], [2.87, 2.86, 38.94], [0.02, 4.75, 38.94], [1.44, 7.62, 38.94], [4.3, 7.62, 38.94], [0.02, 1.9, 37.55], [2.87, 5.71, 37.55], [0.02, 6.72, 36.22], [2.87, 0.91, 36.17], [4.29, 3.81, 36.18], [1.44, 3.8, 36.18], [2.86, 5.78, 34.78], [0.01, 1.82, 34.79], [2.86, 2.89, 33.52], [0.0, 4.85, 33.55], [1.44, 7.62, 33.22], [4.27, 7.62, 33.22], [0.01, 2.0, 32.0], [2.85, 5.5, 31.92]], "relaxed_positions_A": [[2.85, 5.47, 6.61], [4.59, 7.57, 6.65], [1.1, 7.57, 6.65], [0.0, 2.43, 6.89], [5.7, 6.14, 8.85], [2.85, 1.05, 8.78], [3.98, 3.79, 8.73], [1.73, 3.79, 8.73], [0.0, 2.62, 10.84], [4.56, 0.0, 10.99], [1.15, 0.0, 10.99], [2.85, 5.18, 11.15], [2.85, 1.36, 13.04], [4.56, 3.81, 13.2], [1.15, 3.81, 13.2], [0.0, 6.45, 13.36], [0.0, 2.35, 15.4], [2.85, 4.9, 15.4], [3.97, 7.63, 15.4], [1.73, 7.63, 15.4], [0.0, 6.45, 17.43], [4.56, 3.81, 17.6], [1.15, 3.81, 17.6], [2.85, 1.36, 17.76], [2.85, 5.18, 19.64], [4.56, 7.63, 19.8], [1.15, 7.63, 19.8], [0.0, 2.64, 19.97], [0.0, 6.16, 22.0], [2.85, 1.09, 22.0], [3.97, 3.81, 22.0], [1.73, 3.81, 22.0], [0.0, 2.64, 24.04], [4.56, 0.0, 24.2], [1.15, 0.0, 24.2], [2.85, 5.18, 24.36], [2.85, 1.38, 26.22], [4.55, 3.8, 26.41], [1.15, 3.8, 26.41], [0.0, 6.43, 26.54], [0.0, 2.39, 28.65], [2.86, 4.91, 28.63], [3.98, 7.61, 28.52], [1.73, 7.61, 28.52], [0.0, 6.61, 30.68], [4.49, 3.86, 30.88], [1.23, 3.87, 30.88], [2.86, 1.17, 30.82], [2.87, 2.61, 44.58], [0.01, 5.03, 44.59], [1.44, 7.62, 44.23], [4.29, 7.63, 44.23], [0.01, 2.03, 43.19], [2.87, 5.6, 43.19], [0.01, 6.69, 41.64], [2.86, 0.93, 41.64], [4.29, 3.81, 41.76], [1.44, 3.81, 41.76], [2.86, 5.68, 40.33], [0.01, 1.94, 40.33], [2.86, 2.87, 38.95], [0.01, 4.75, 38.95], [1.43, 7.62, 38.95], [4.29, 7.62, 38.95], [0.01, 1.9, 37.56], [2.86, 5.72, 37.56], [0.01, 6.71, 36.2], [2.86, 0.91, 36.16], [4.29, 3.81, 36.2], [1.43, 3.81, 36.2], [2.86, 5.77, 34.79], [0.01, 1.84, 34.8], [2.86, 2.89, 33.52], [0.0, 4.83, 33.53], [1.44, 7.62, 33.26], [4.28, 7.62, 33.26], [0.01, 2.03, 32.03], [2.86, 5.5, 31.96]], "largest_force_eV_per_A": 0.011}, "notes_on_the_results": {"warnings": ["The slab of CaP carries a field, by which its levels are put 0.29 eV higher at the interface than in its middle. The values are less sure for that.", "Alone, the slab of CaP has states deep in its gap, as a face that isn't fully reconstructed does. Its bare levels, the dipole and the work may therefore be far from a real surface's, and so may the line-up where the crystals hardly bond."]}, "run_times": ["structure search with the learned potential PET-MAD and D3 (78 atoms): 178 s on 16 vCPUs (AMD EPYC).", "r²SCAN+rVV10 potentials and edges of a bulk crystal in our DFT code (12 atoms): 6 s on 16 vCPUs (AMD EPYC).", "HSE06 band edges of a bulk crystal in our DFT code (12 atoms): 13 s on 16 vCPUs (AMD EPYC).", "r²SCAN+rVV10 relaxation of a slab in our DFT code, 7 runs (30 to 78 atoms): 43 to 377 s each on 16 vCPUs (AMD EPYC, Intel Xeon).", "r²SCAN+rVV10 single point of a slab in our DFT code, 7 runs (30 to 78 atoms): 40 to 353 s each on 16 vCPUs (Intel Xeon)."]}